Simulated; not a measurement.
{"formula": "Ba3Ag2Sn3", "space_group": "Cmcm", "property": "Bader charges", "method": {"name": "r²SCAN, with Bader's analysis of the density", "program": "our DFT code", "known_error": "In our tests on over 100 crystals, our DFT code's and VASP's mean charges of an element differed by 0.01 e in the median, and by about 0.3 e at most, in perchlorates, where our DFT code's match a calculation with all the electrons."}, "notes": ["Sites are numbered by element in the order of the structure's list, and are given only where an element's atoms differ by 0.05 e or more.", "A Bader charge is not an oxidation state: in a salt it's usually smaller, and in an alloy it also counts how the atoms share the space.", "Our own script averages the atoms' charges, and gives any maximum of the density on a bond between two like atoms of a non-metal or metalloid to those atoms.", "Electrons between the atoms, as in an electride, count as an atom's unless the density has a maximum there.", "The values leave out spin–orbit coupling."], "caution": "The crystal's structure or ground state is in some doubt; see the notes after the results.", "values": {"mean_charges_e": {"Ba": 1.25, "Ag": -0.59, "Sn": -0.86}, "charges_of_unlike_sites_e": {"Ba1": 1.22, "Ba2": 1.27, "Sn1": -1.18, "Sn2": -0.7}, "mean_basin_volumes_Å3": {"Ba": 30.5, "Ag": 29.7, "Sn": 40.5}}, "structure": {"cell": {"a": 4.938, "b": 12.511, "c": 17.63}, "sites": [["Ba", "4c", 0, 0.0819, 0.25], ["Ba", "8f", 0, 0.3654, 0.1002], ["Ag", "8f", 0, 0.3412, 0.615], ["Sn", "4c", 0, 0.7883, 0.25], ["Sn", "8f", 0, 0.0904, 0.0475]], "relaxed_in": "r²SCAN", "starting_structure": "a guess, made by putting other elements into a known structure and scaling its cell"}, "ground_state": {"method": "r²SCAN", "program": "our DFT code", "energy_above_hull_meV_per_atom": 52, "magnetic_order": "none"}, "notes_on_the_results": {"notes": ["The remaining notes are on the crystal's structure and ground state.", "The crystal's relaxation moved far from the starting structure."]}, "run_times": {"this_property": ["Our DFT code, r²SCAN single point with Bader charges (16 atoms, 160 k-points): 43 s on 16 vCPUs (Intel Xeon)."]}}